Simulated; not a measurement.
{"material": "Cmcm ZrSi(010) on I-4 Cu₂ZnSnSe₄(100)", "family": "metals on semiconductors and insulators", "design": {"substrate": "Cu2ZnSnSe4", "film": "ZrSi", "fit": 1}, "method": "One abrupt interface between two stoichiometric slabs in vacuum, at 0 K, with the film strained to the substrate. Indices are on the axes of each space group's standard setting. Each crystal was relaxed beforehand in r²SCAN+rVV10 in VASP. The learned potential PET-MAD ranked its faces and endings, and with D3 chose the arrangement, and but for magnetic metals and some other magnets set the film's thinning and inner displacements and each slab's far face, which DFT holds as they are. r²SCAN+rVV10 in our DFT code (PAW, 480 eV, dipole correction) relaxed up to 6 Å on each side of the interface, and the same atoms of each slab alone, for up to three pairs of endings. The values are those of the pair with the highest work of separation less the cost of its two cuts, which is the potential's less what the bare slabs gain in DFT. Band edges are those of the unstrained bulk crystals in HSE06, plus any spin–orbit shift from r²SCAN in VASP, lined up by the atoms' potentials in each slab's middle, and followed to the interface along any field there.", "check_against_measurements": {"summary": "The barriers were compared with published measurements on 249 pairs, whatever face was measured and with a pair's two barriers related by its measured gap, and were 0.45 eV off for electrons and 0.53 for holes (root mean square), with the largest misses on wide gaps. Their differences between two substrates under one metal beat predicting none, though for electrons only narrowly without the gaps of over 5 eV, but those between two metals on one substrate didn't: they were 0.44 eV off against 0.38, though 70% of those measured at 0.2 eV or more had the right sign. The works were compared with those of 62 pairs, mostly from liquid drops on ceramics or glass and then raised by 28% (the median by which the solid metals' calculated surface energies exceed their liquids' measured surface tensions), and were 0.76 J/m² too high on average, most of all on nitrides, SiC and diamond, and their differences were worse than predicting none (1.04 against 0.54 J/m²). The dipole is unchecked. Where two metals' barriers were calculated to differ by 0.65 eV or more, the measured difference was typically a third of that, so a ranking of metals is the calculation's, and may not hold in real contacts. The 25 electron barriers that were calculated at 0.6 eV or less, with 1.5 eV or more for holes, were 0.5 eV too low on average. About a fifth of the library was added after this comparison: most of its magnets, ordered alloys and semimetals, every crystal of over 24 atoms, and those with Pr, Nd or a noble gas. Eleven electron barriers with those metals, seven of them Cr's, were then 0.77 eV off, or 0.43 without Cr on BN, which was 2.2 eV too low. Three more were stopped unfinished.", "properties": {"electron barrier": {"bar": "missed, with an error in a change of substrate of 0.63 eV, against a bar of 0.40 and 1.31 for predicting no change", "least_change_taken_as_resolved": "0.65 eV"}, "hole barrier": {"bar": "missed, with an error in a change of substrate of 0.80 eV, against a bar of 0.40 and 1.71 for predicting no change", "least_change_taken_as_resolved": "0.8 eV"}}, "failed": {"a barrier's change between two metals on one substrate": "an error of 0.44 eV, against a bar of 0.40 and 0.38 for predicting no change", "work of separation": "an error in a change of 1.04 J/m², against a bar of 0.45 and 0.54 for predicting no change"}}, "warnings": ["Nothing tests how far the two crystals would react in time, or whether this interface could be grown. Other faces, endings or oxygen contents can give very different values."], "caution": "Some of these results are doubtful; see the notes after them.", "substrate": {"formula": "Cu2ZnSnSe4", "space_group": "I-4", "lattice_lengths_A": [5.678, 5.678, 11.33], "face": "(100)", "cells_in_the_ending": 1, "outer_planes_before_relaxing": "Se₂, Cu₂ZnSn at 1.5 Å, Se₄ at 2.9 Å (the cut goes through a plane of Se₄, and leaves it partly filled, with Se₂)", "on_the_relaxed_bare_face": "each element's outermost atom lies at a depth of 0.0 Å for Se, 1.4 Å for Sn, 1.5 Å for Zn and 1.6 Å for Cu", "hse06_gap_eV": 0.76, "r2scan_rvv10_gap_without_spin_orbit_coupling_eV": 0.08, "spin_orbit_coupling_included": true, "bare_ionisation_energy_eV": 5.28, "bare_electron_affinity_eV": 4.52}, "film": {"formula": "ZrSi", "space_group": "Cmcm", "lattice_lengths_A": [3.763, 9.933, 3.751], "face": "(010)", "cells_in_the_ending": 1, "outer_planes_before_relaxing": "Si, Zr at 0.7 Å, Zr at 2.7 Å", "on_the_relaxed_bare_face": "each element's outermost atom lies at a depth of 0.0 Å for Si and 0.5 Å for Zr", "note": "The lattice lengths are the unstrained crystal's, and the bare levels the strained film's.", "bare_work_function_eV": 4.55}, "fit": "9 cells of ZrSi(010) on 2 of Cu₂ZnSnSe₄(100), with [001] along [001], in 128.7 Å² and 236 atoms; the film is strained by +0.7% and +0.6% in the plane and −0.1% along its normal", "values": {"electron_barrier_eV": 0.12, "hole_barrier_eV": 0.65, "work_of_separation_J_per_m2": 1.37, "shortest_distance_across_A": 2.29, "interface_dipole_eV": -0.09}, "standard_errors": {"work_of_separation_J_per_m2": 0.02, "electron_barrier_eV": 0.2, "hole_barrier_eV": 0.2, "interface_dipole_eV": 0.4, "shortest_distance_across_A": 0.01}, "definitions": {"electron_barrier_eV": "The substrate's conduction edge less the Fermi level.", "hole_barrier_eV": "The Fermi level less the substrate's valence edge.", "work_of_separation_J_per_m2": "The energy to part the interface into two relaxed slabs, with the film still strained.", "shortest_distance_across_A": "The shortest distance between an atom of the substrate and one of the film.", "interface_dipole_eV": "How far joining raises the film's levels against the substrate's, from where a common vacuum level puts them.", "standard_errors": "Rough allowances for tied endings, a field in a slab, charge in r²SCAN's bands or a semimetal's gap on the k-mesh. They aren't statistical, and leave out the method's own error."}, "search": ["the learned potential PET-MAD, with D3's dispersion, relaxed 32 placings of 2 pairs of endings, and has a work of separation of 1.41 J/m² for this one", "Cu₂ZnSnSe₄ ends, before relaxing and in one cell of its face, in Se₂, Cu₂ZnSn at 1.5 Å, Se₄ at 2.9 Å (the cut goes through a plane of Se₄, and leaves it partly filled, with Se₂)", "ZrSi ends, before relaxing and in one cell of its face, in Si, Zr at 0.7 Å, Zr at 2.7 Å"], "other_endings": ["in the same DFT with Cu₂ZnSnSe₄ ending in another arrangement of the same planes, which ranks 0.01 J/m² behind: electron barrier 0.10 eV, hole barrier 0.66 eV, dipole −0.79 eV and work of separation 1.33 J/m², with a bare ionisation energy of 6.00 eV for Cu₂ZnSnSe₄ and Si–Se nearest across (its joined cell's furthest atom, of Se, moved 4.35 Å; less sure, for charge in r²SCAN's own bands, a rearranged joined cell and the start of a reaction or of mixing)", "another pair of endings ties with the first, in this ranking or in the potential's alone, so its values could have come first"], "bonding": "shortest distance across 2.29 Å (Si–Se, the film's atom first); contacts within 1.17 times their covalent radii and 0.7 Å of both atoms' shortest: Si–Se 4.7 per nm² at 2.29–2.63 Å, Si–Cu 5.4 per nm² at 2.35–2.50 Å, Zr–Se 5.4 per nm² at 2.72–2.92 Å, Si–Sn 0.8 per nm² at 2.86 Å, Zr–Cu 4.7 per nm² at 2.86–3.12 Å, Zr–Sn 1.6 per nm² at 3.02–3.05 Å", "structure": {"cell_A": [[0.0, 11.33, 0.0], [-11.357, 0.0, 0.0], [0.0, 0.0, 50.4]], "symbols": "Se Se Cu Cu Zn Sn Se Se Se Se Cu Cu Zn Sn Se Se Se Se Cu Cu Zn Sn Se Se Se Se Cu Cu Zn Sn Se Se Se Se Cu Cu Zn Sn Se Se Se Se Cu Cu Zn Sn Se Se Se Se Cu Cu Zn Sn Se Se Se Se Cu Cu Zn Sn Se Se Se Se Cu Cu Zn Sn Se Se Se Se Cu Cu Zn Sn Se Se Se Se Cu Cu Zn Sn Se Se Se Se Cu Cu Zn Sn Se Se Se Se Cu Cu Zn Sn Se Se Se Se Cu Cu Zn Sn Se Se Se Se Cu Cu Zn Sn Se Se Se Se Cu Cu Zn Sn Se Se Si Zr Zr Si Si Zr Zr Si Si Zr Zr Si Si Zr Zr Si Si Zr Zr Si Si Zr Zr Si Si Zr Zr Si Si Zr Zr Si Si Zr Zr Si Si Zr Zr Si Si Zr Zr Si Si Zr Zr Si Si Zr Zr Si Si Zr Zr Si Si Zr Zr Si Si Zr Zr Si Si Zr Zr Si Si Zr Zr Si Si Zr Zr Si Si Zr Zr Si Si Zr Zr Si Si Zr Zr Si Si Zr Zr Si Si Zr Zr Si Si Zr Zr Si Si Zr Zr Si Si Zr Zr Si", "substrate_atoms": 128, "positions_from_the_learned_potential_A": [[-0.84, 0.91, 6.91], [-4.72, 10.59, 6.79], [-2.93, 5.53, 9.16], [-5.21, 9.15, 8.52], [-2.87, 0.1, 8.3], [-5.09, 3.03, 8.0], [-4.45, 7.16, 9.58], [-1.42, 9.96, 9.67], [-1.31, 4.07, 9.69], [-4.17, 1.42, 9.87], [-5.69, 11.32, 11.08], [-2.8, 2.86, 11.16], [-5.75, 5.61, 11.11], [-2.85, 8.49, 11.17], [-1.47, 1.36, 12.46], [-4.16, 4.31, 12.51], [-4.36, 9.97, 12.61], [-1.37, 7.02, 12.66], [-2.84, 5.67, 13.98], [-5.68, 8.5, 13.98], [-2.84, 11.33, 13.98], [-5.68, 2.83, 13.98], [-4.31, 7.02, 15.3], [-1.32, 9.97, 15.35], [-1.52, 4.31, 15.45], [-4.21, 1.36, 15.5], [-5.68, 0.0, 16.82], [-2.84, 2.83, 16.82], [-5.68, 5.67, 16.82], [-2.84, 8.5, 16.82], [-1.47, 1.36, 18.14], [-4.16, 4.31, 18.19], [-4.36, 9.97, 18.29], [-1.37, 7.02, 18.34], [-2.84, 5.67, 19.66], [-5.68, 8.5, 19.66], [-2.84, 0.0, 19.66], [-5.68, 2.83, 19.66], [-4.31, 7.02, 20.98], [-1.32, 9.97, 21.02], [-1.52, 4.31, 21.13], [-4.21, 1.36, 21.18], [-5.68, 0.0, 22.5], [-2.84, 2.83, 22.5], [-5.68, 5.67, 22.5], [-2.84, 8.5, 22.5], [-1.47, 1.36, 23.82], [-4.16, 4.31, 23.86], [-4.37, 9.98, 24.01], [-1.35, 7.04, 24.03], [-2.89, 5.72, 25.33], [-5.78, 8.61, 25.5], [-2.9, 0.06, 25.4], [-5.62, 2.75, 25.38], [-4.27, 7.15, 26.69], [-1.25, 10.13, 26.67], [-1.54, 3.96, 26.68], [-4.39, 1.21, 26.94], [-6.75, 0.33, 28.75], [-1.17, 2.46, 28.89], [-5.54, 5.55, 28.03], [-3.0, 8.98, 28.27], [-3.65, 4.06, 28.88], [-1.47, 6.67, 28.87], [-6.52, 0.91, 6.91], [-10.4, 10.59, 6.79], [-8.61, 5.53, 9.16], [-10.89, 9.15, 8.52], [-8.55, 0.1, 8.3], [-10.77, 3.03, 8.0], [-10.12, 7.16, 9.58], [-7.1, 9.96, 9.67], [-6.99, 4.07, 9.69], [-9.85, 1.42, 9.87], [-0.01, 11.32, 11.08], [-8.48, 2.86, 11.16], [-0.07, 5.61, 11.11], [-8.53, 8.49, 11.17], [-7.15, 1.36, 12.46], [-9.84, 4.31, 12.51], [-10.04, 9.97, 12.61], [-7.04, 7.02, 12.66], [-8.52, 5.67, 13.98], [0.0, 8.5, 13.98], [-8.52, 11.33, 13.98], [-11.36, 2.83, 13.98], [-9.99, 7.02, 15.3], [-7.0, 9.97, 15.35], [-7.2, 4.31, 15.45], [-9.88, 1.36, 15.5], [-11.36, 0.0, 16.82], [-8.52, 2.83, 16.82], [-11.36, 5.67, 16.82], [-8.52, 8.5, 16.82], [-7.15, 1.36, 18.14], [-9.84, 4.31, 18.19], [-10.04, 9.97, 18.29], [-7.04, 7.02, 18.34], [-8.52, 5.67, 19.66], [-11.36, 8.5, 19.66], [-8.52, 0.0, 19.66], [0.0, 2.83, 19.66], [-9.99, 7.02, 20.98], [-7.0, 9.97, 21.02], [-7.2, 4.31, 21.13], [-9.88, 1.36, 21.18], [-11.36, 0.0, 22.5], [-8.52, 2.83, 22.5], [-11.36, 5.67, 22.5], [-8.52, 8.5, 22.5], [-7.15, 1.36, 23.82], [-9.84, 4.31, 23.86], [-10.01, 10.0, 23.93], [-7.0, 7.07, 24.04], [-8.32, 5.52, 25.31], [-0.01, 8.56, 25.34], [-8.44, 11.29, 25.28], [-11.24, 2.69, 25.24], [-9.73, 7.19, 26.45], [-7.24, 10.07, 26.95], [-7.19, 4.14, 26.92], [-9.76, 1.33, 26.84], [-11.17, 0.12, 28.43], [-8.37, 2.35, 28.68], [-11.33, 5.69, 27.19], [-9.55, 9.3, 28.17], [-10.23, 4.07, 28.9], [-6.77, 7.74, 29.08], [-6.88, 2.22, 43.61], [-4.99, 4.11, 43.11], [-6.88, 2.22, 40.92], [-4.99, 4.11, 40.33], [-4.99, 2.22, 38.77], [-6.88, 4.11, 38.1], [-4.99, 2.23, 36.02], [-6.88, 4.11, 35.35], [-6.88, 2.22, 33.82], [-4.98, 4.1, 33.21], [-6.86, 2.12, 31.11], [-5.22, 4.15, 30.54], [-3.1, 2.22, 43.61], [-1.2, 4.11, 43.11], [-3.09, 2.22, 40.92], [-1.2, 4.11, 40.33], [-1.2, 2.22, 38.77], [-3.09, 4.11, 38.1], [-1.2, 2.23, 36.02], [-3.09, 4.11, 35.35], [-3.1, 2.21, 33.8], [-1.2, 4.1, 33.27], [-3.18, 2.24, 31.01], [-1.22, 4.01, 30.72], [-10.67, 2.22, 43.61], [-8.77, 4.11, 43.11], [-10.66, 2.22, 40.92], [-8.77, 4.11, 40.33], [-8.77, 2.22, 38.77], [-10.67, 4.11, 38.1], [-8.77, 2.23, 36.02], [-10.67, 4.11, 35.35], [-10.65, 2.21, 33.79], [-8.78, 4.1, 33.18], [-10.64, 2.2, 31.0], [-8.54, 4.11, 30.5], [-6.88, 5.99, 43.61], [-4.99, 7.88, 43.11], [-6.88, 6.0, 40.92], [-4.99, 7.89, 40.33], [-4.99, 6.0, 38.77], [-6.88, 7.89, 38.1], [-4.99, 6.0, 36.02], [-6.88, 7.89, 35.35], [-6.89, 6.0, 33.86], [-5.01, 7.9, 33.21], [-6.89, 6.07, 31.2], [-4.86, 7.86, 30.53], [-3.1, 5.99, 43.61], [-1.2, 7.88, 43.11], [-3.09, 6.0, 40.92], [-1.2, 7.89, 40.33], [-1.2, 6.0, 38.77], [-3.09, 7.89, 38.1], [-1.2, 6.0, 36.02], [-3.09, 7.89, 35.35], [-3.11, 6.0, 33.8], [-1.2, 7.87, 33.2], [-3.06, 5.92, 30.99], [-1.13, 8.14, 30.59], [-10.67, 5.99, 43.61], [-8.77, 7.88, 43.11], [-10.66, 6.0, 40.92], [-8.77, 7.89, 40.33], [-8.77, 6.0, 38.77], [-10.67, 7.89, 38.1], [-8.77, 6.0, 36.02], [-10.67, 7.89, 35.35], [-10.65, 6.01, 33.78], [-8.76, 7.92, 33.17], [-10.72, 5.95, 30.99], [-8.9, 7.85, 30.48], [-6.88, 9.77, 43.61], [-4.99, 0.33, 43.11], [-6.88, 9.78, 40.92], [-4.99, 0.33, 40.33], [-4.99, 9.78, 38.77], [-6.88, 0.34, 38.1], [-4.99, 9.78, 36.02], [-6.88, 0.34, 35.35], [-6.88, 9.79, 33.81], [-5.0, 0.33, 33.19], [-6.86, 9.78, 31.07], [-5.01, 0.32, 30.4], [-3.1, 9.77, 43.61], [-1.2, 0.33, 43.11], [-3.09, 9.78, 40.92], [-1.2, 0.33, 40.33], [-1.2, 9.78, 38.77], [-3.09, 0.34, 38.1], [-1.2, 9.78, 36.02], [-3.09, 0.34, 35.35], [-3.09, 9.78, 33.8], [-1.19, 0.35, 33.12], [-3.15, 9.86, 31.07], [-1.25, 0.38, 30.29], [-10.67, 9.77, 43.61], [-8.77, 0.33, 43.11], [-10.66, 9.78, 40.92], [-8.77, 0.33, 40.33], [-8.77, 9.78, 38.77], [-10.67, 0.34, 38.1], [-8.77, 9.78, 36.02], [-10.67, 0.34, 35.35], [-10.67, 9.79, 33.77], [-8.76, 0.34, 33.13], [-10.57, 9.92, 30.97], [-8.69, 0.39, 30.25]], "relaxed_positions_A": [[-0.84, 0.91, 6.91], [-4.72, 10.59, 6.79], [-2.93, 5.53, 9.16], [-5.21, 9.15, 8.52], [-2.87, 0.1, 8.3], [-5.09, 3.03, 8.0], [-4.45, 7.16, 9.58], [-1.42, 9.96, 9.67], [-1.31, 4.07, 9.69], [-4.17, 1.42, 9.87], [-5.69, 11.32, 11.08], [-2.8, 2.86, 11.16], [-5.75, 5.61, 11.11], [-2.85, 8.49, 11.17], [-1.47, 1.36, 12.46], [-4.16, 4.31, 12.51], [-4.36, 9.97, 12.61], [-1.37, 7.02, 12.66], [-2.84, 5.67, 13.98], [-5.68, 8.5, 13.98], [-2.84, 11.33, 13.98], [-5.68, 2.83, 13.98], [-4.31, 7.02, 15.3], [-1.32, 9.97, 15.35], [-1.52, 4.31, 15.45], [-4.21, 1.36, 15.5], [-5.68, 0.0, 16.82], [-2.84, 2.83, 16.82], [-5.68, 5.67, 16.82], [-2.84, 8.5, 16.82], [-1.47, 1.36, 18.14], [-4.16, 4.31, 18.19], [-4.36, 9.97, 18.29], [-1.37, 7.02, 18.34], [-2.84, 5.67, 19.66], [-5.68, 8.5, 19.66], [-2.84, 0.0, 19.66], [-5.68, 2.83, 19.66], [-4.31, 7.02, 20.98], [-1.32, 9.97, 21.02], [-1.52, 4.31, 21.13], [-4.21, 1.36, 21.18], [-5.68, 0.0, 22.5], [-2.84, 2.83, 22.5], [-5.68, 5.67, 22.5], [-2.84, 8.5, 22.5], [-1.47, 1.36, 23.82], [-4.16, 4.31, 23.86], [-4.38, 9.97, 24.0], [-1.35, 7.04, 24.03], [-2.89, 5.73, 25.34], [-5.85, 8.64, 25.46], [-2.91, 0.08, 25.37], [-5.64, 2.76, 25.37], [-4.37, 7.13, 26.63], [-1.27, 10.11, 26.62], [-1.53, 4.06, 26.63], [-4.39, 1.22, 26.93], [-6.67, 0.26, 28.79], [-1.16, 2.28, 28.98], [-5.47, 5.44, 28.04], [-3.15, 9.05, 28.15], [-3.53, 4.0, 28.91], [-1.65, 6.91, 28.72], [-6.52, 0.91, 6.91], [-10.4, 10.59, 6.79], [-8.61, 5.53, 9.16], [-10.89, 9.15, 8.52], [-8.55, 0.1, 8.3], [-10.77, 3.03, 8.0], [-10.12, 7.16, 9.58], [-7.1, 9.96, 9.67], [-6.99, 4.07, 9.69], [-9.85, 1.42, 9.87], [-0.01, 11.32, 11.08], [-8.48, 2.86, 11.16], [-0.07, 5.61, 11.11], [-8.53, 8.49, 11.17], [-7.15, 1.36, 12.46], [-9.84, 4.31, 12.51], [-10.04, 9.97, 12.61], [-7.04, 7.02, 12.66], [-8.52, 5.67, 13.98], [0.0, 8.5, 13.98], [-8.52, 11.33, 13.98], [-11.36, 2.83, 13.98], [-9.99, 7.02, 15.3], [-7.0, 9.97, 15.35], [-7.2, 4.31, 15.45], [-9.88, 1.36, 15.5], [-11.36, 0.0, 16.82], [-8.52, 2.83, 16.82], [-11.36, 5.67, 16.82], [-8.52, 8.5, 16.82], [-7.15, 1.36, 18.14], [-9.84, 4.31, 18.19], [-10.04, 9.97, 18.29], [-7.04, 7.02, 18.34], [-8.52, 5.67, 19.66], [-11.36, 8.5, 19.66], [-8.52, 0.0, 19.66], [0.0, 2.83, 19.66], [-9.99, 7.02, 20.98], [-7.0, 9.97, 21.02], [-7.2, 4.31, 21.13], [-9.88, 1.36, 21.18], [-11.36, 0.0, 22.5], [-8.52, 2.83, 22.5], [-11.36, 5.67, 22.5], [-8.52, 8.5, 22.5], [-7.15, 1.36, 23.82], [-9.84, 4.31, 23.86], [-10.01, 10.01, 23.95], [-7.02, 7.05, 24.03], [-8.31, 5.48, 25.34], [0.03, 8.54, 25.33], [-8.45, 11.33, 25.32], [-11.25, 2.71, 25.25], [-9.69, 7.19, 26.52], [-7.24, 10.07, 26.95], [-7.21, 4.09, 26.97], [-9.82, 1.34, 26.9], [-11.3, 0.06, 28.39], [-8.47, 2.28, 28.8], [-11.41, 5.83, 27.24], [-9.54, 9.29, 28.2], [-10.4, 4.1, 29.02], [-6.76, 7.66, 29.07], [-6.81, 2.17, 43.68], [-4.92, 4.06, 43.18], [-6.81, 2.18, 40.99], [-4.92, 4.07, 40.4], [-4.91, 2.18, 38.84], [-6.81, 4.07, 38.17], [-4.91, 2.18, 36.09], [-6.81, 4.07, 35.43], [-6.81, 2.18, 33.87], [-4.91, 4.06, 33.27], [-6.8, 2.13, 31.14], [-5.07, 4.09, 30.6], [-3.02, 2.17, 43.68], [-1.13, 4.06, 43.18], [-3.02, 2.18, 40.99], [-1.13, 4.07, 40.4], [-1.13, 2.18, 38.84], [-3.02, 4.07, 38.17], [-1.13, 2.18, 36.09], [-3.02, 4.07, 35.43], [-3.02, 2.17, 33.85], [-1.11, 4.05, 33.26], [-3.09, 2.2, 31.09], [-1.11, 4.06, 30.64], [-10.59, 2.17, 43.68], [-8.7, 4.06, 43.18], [-10.59, 2.18, 40.99], [-8.7, 4.07, 40.4], [-8.7, 2.18, 38.84], [-10.59, 4.07, 38.17], [-8.7, 2.18, 36.09], [-10.59, 4.07, 35.43], [-10.59, 2.16, 33.85], [-8.72, 4.06, 33.24], [-10.58, 2.14, 31.1], [-8.56, 4.08, 30.55], [-6.81, 5.95, 43.68], [-4.92, 7.84, 43.18], [-6.81, 5.95, 40.99], [-4.92, 7.84, 40.4], [-4.91, 5.96, 38.84], [-6.81, 7.85, 38.17], [-4.91, 5.96, 36.09], [-6.81, 7.84, 35.43], [-6.82, 5.94, 33.9], [-4.95, 7.84, 33.26], [-6.81, 5.98, 31.21], [-4.84, 7.83, 30.57], [-3.02, 5.95, 43.68], [-1.13, 7.84, 43.18], [-3.02, 5.95, 40.99], [-1.13, 7.84, 40.4], [-1.13, 5.96, 38.84], [-3.02, 7.85, 38.17], [-1.13, 5.96, 36.09], [-3.02, 7.84, 35.43], [-3.02, 5.95, 33.83], [-1.13, 7.83, 33.25], [-2.96, 5.94, 31.02], [-1.07, 8.07, 30.61], [-10.59, 5.95, 43.68], [-8.7, 7.84, 43.18], [-10.59, 5.95, 40.99], [-8.7, 7.84, 40.4], [-8.7, 5.96, 38.84], [-10.59, 7.85, 38.17], [-8.7, 5.96, 36.09], [-10.59, 7.84, 35.43], [-10.58, 5.96, 33.86], [-8.68, 7.85, 33.23], [-10.58, 5.95, 31.15], [-8.75, 7.82, 30.52], [-6.81, 9.73, 43.68], [-4.92, 0.29, 43.18], [-6.81, 9.73, 40.99], [-4.92, 0.29, 40.4], [-4.91, 9.73, 38.84], [-6.81, 0.29, 38.17], [-4.91, 9.73, 36.09], [-6.81, 0.29, 35.43], [-6.81, 9.75, 33.86], [-4.92, 0.3, 33.23], [-6.78, 9.75, 31.1], [-4.95, 0.32, 30.44], [-3.02, 9.73, 43.68], [-1.13, 0.29, 43.18], [-3.02, 9.73, 40.99], [-1.13, 0.29, 40.4], [-1.13, 9.73, 38.84], [-3.02, 0.29, 38.17], [-1.13, 9.73, 36.09], [-3.02, 0.29, 35.43], [-3.02, 9.73, 33.84], [-1.13, 0.29, 33.17], [-3.11, 9.81, 31.1], [-1.19, 0.31, 30.36], [-10.59, 9.73, 43.68], [-8.7, 0.29, 43.18], [-10.59, 9.73, 40.99], [-8.7, 0.29, 40.4], [-8.7, 9.73, 38.84], [-10.59, 0.29, 38.17], [-8.7, 9.73, 36.09], [-10.59, 0.29, 35.43], [-10.59, 9.74, 33.81], [-8.69, 0.31, 33.18], [-10.51, 9.85, 31.01], [-8.62, 0.34, 30.32]], "largest_force_eV_per_A": 0.028}, "notes_on_the_results": {"known_limit": "Against measurements of liquid metals on crystals with a gap, this method's works of separation did worse than predicting no change. They are those of ideal, clean faces, and can be many times the measured ones, above all on diamond, SiC and nitrides. Our DFT code often warns that a k-mesh, which is shifted off Γ, lacks the crystal's symmetry. For 107 bulk crystals with that warning, the HSE06 gaps were within 0.1 eV of VASP's. Its effect on the slabs is untested. ", "warnings": ["Cu₂ZnSnSe₄'s bare levels, and so the dipole, are those of its partly filled plane, and may be far from a real surface's. So may the line-up, where the crystals hardly bond.", "r²SCAN all but closes Cu₂ZnSnSe₄'s gap, so its edges are less sure.", "The Fermi level has reached r²SCAN's own conduction band, whose carriers hold it back, so the barriers are less sure. The edges are read just behind the relaxed atoms.", "The joined cell has rearranged, moving an atom of Cu in Cu₂ZnSnSe₄ by 1.9 Å, and another search could end elsewhere.", "The crystals have begun to react or mix, and the values include that. These atoms have lost at least half of their shortest bonds to their own crystal, and are bonded to the other: 1 Se of Cu₂ZnSnSe₄ (from Sn to Si)."]}, "run_times": ["structure search with the learned potential PET-MAD and D3 (236 atoms): 672 s on 16 vCPUs (AMD EPYC).", "r²SCAN+rVV10 potentials and edges of a bulk crystal in our DFT code (8 atoms): 9 s on 16 vCPUs (AMD EPYC).", "HSE06 band edges of a bulk crystal in our DFT code (8 atoms): 23 s on 16 vCPUs (Intel Xeon).", "r²SCAN+rVV10 relaxation of a slab in our DFT code, 5 runs (108 to 236 atoms): 85 to 3,168 s each on 16 vCPUs (AMD EPYC, Intel Xeon).", "r²SCAN+rVV10 single point of a slab in our DFT code, 3 runs (128 to 236 atoms): 173 to 1,355 s each on 60 vCPUs (Intel Xeon).", "r²SCAN+rVV10 single point of a slab in our DFT code, 2 runs (108 to 128 atoms): 108 to 449 s each on 16 vCPUs (AMD EPYC)."]}